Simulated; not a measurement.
{"material": "Pnnm RuAs₂(101) on Cmcm SnSe(010)", "family": "junctions of semiconductors and insulators", "design": {"substrate": "SnSe Cmcm", "film": "RuAs2", "fit": 1}, "method": "One abrupt interface between two stoichiometric slabs in vacuum, at 0 K, with the film strained to the substrate. Each crystal was relaxed beforehand in r²SCAN+rVV10 in VASP. The learned potential PET-MAD ranked its faces and endings, and with D3 chose the arrangement, and but for a ferromagnet set the film's thinning and inner displacements and each slab's far face, which DFT holds as they are. r²SCAN+rVV10 in our DFT code (PAW, 480 eV, dipole correction) relaxed up to 6 Å on each side of the interface, and the same atoms of each slab alone, for up to three pairs of endings. The values are those of the pair with the highest work of separation less what its two cuts cost in the potential. Band edges are those of the unstrained bulk crystals in HSE06, plus any spin–orbit shift from r²SCAN in VASP, lined up by the atoms' potentials in each slab's middle, and followed to the interface along any field there.", "check_against_measurements": {"summary": "The valence offsets were compared with published measurements on 103 pairs, whatever face was measured, and the conduction offsets on 40, many of them derived from measured gaps. They were 0.91 and 0.93 eV off (root mean square). Half of the valence offsets were within 0.38 eV, but 19 missed by over 1 eV, and the worst by 3.9 eV. Sorted afterwards, those with a face that is said to be made neutral by a partly filled plane, or with a warning of a field, did no better than predicting no change, and those with a gap of over 6 eV were about 1.2 eV off. The work and the dipole are unchecked. About a fifth of the library was added after this comparison: most of its magnets, ordered alloys and semimetals, every crystal of over 24 atoms, and those with Pr, Nd or a noble gas.", "properties": {"valence offset": {"bar": "missed, with a mean error in a change of 0.92 eV, against a bar of 0.35 and 1.76 for predicting no change", "least_change_taken_as_resolved": "0.95 eV"}, "conduction offset": {"bar": "missed, with a mean error in a change of 0.70 eV, against a bar of 0.35 and 1.42 for predicting no change", "least_change_taken_as_resolved": "0.95 eV"}}}, "known_limit": "Our DFT code often warns that a k-mesh, which is shifted off Γ, lacks the crystal's symmetry. For 107 bulk crystals with that warning, the HSE06 gaps were within 0.1 eV of VASP's. Its effect on the slabs is untested.", "warnings": ["Nothing tests whether the two crystals would react, or whether this interface could be grown. Other faces, endings or oxygen contents can give very different values."], "caution": "Some of these results are doubtful; see the notes after them.", "substrate": {"formula": "SnSe", "space_group": "Cmcm", "lattice_lengths_A": [4.255, 11.738, 4.228], "face": "(010)", "cells_in_the_ending": 1, "outer_planes_before_relaxing": "SnSe, SnSe at 2.8 Å", "hse06_gap_eV": 0.49, "spin_orbit_coupling_included": true, "bare_ionisation_energy_eV": 4.45, "bare_electron_affinity_eV": 3.96}, "film": {"formula": "RuAs2", "space_group": "Pnnm", "lattice_lengths_A": [5.427, 6.193, 2.992], "face": "(101)", "cells_in_the_ending": 1, "outer_planes_before_relaxing": "As₂, Ru₂ at 0.4 Å, As₂ at 0.9 Å, As₂ at 2.6 Å", "hse06_gap_eV": 1.0, "spin_orbit_coupling_included": true, "bare_ionisation_energy_eV": 5.25, "bare_electron_affinity_eV": 4.25}, "fit": "1 cell of RuAs₂(101) on 2 of SnSe(010), with [10-1] along [101], in 36.0 Å² and 86 atoms; the film is strained by −2.9% and −3.5% in the plane and +1.1% along its normal", "values": {"valence_offset_eV": -0.2, "conduction_offset_eV": 0.3, "work_of_separation_J_per_m2": 1.31, "shortest_distance_across_A": 2.68, "interface_dipole_eV": 0.6, "alignment": "straddling (type I), with the lower conduction edge in SnSe and the higher valence edge in SnSe"}, "standard_errors": {}, "definitions": {"valence_offset_eV": "The film's valence edge less the substrate's.", "conduction_offset_eV": "The film's conduction edge less the substrate's.", "work_of_separation_J_per_m2": "The energy to part the interface into two relaxed slabs, with the film still strained.", "shortest_distance_across_A": "The shortest distance between an atom of the substrate and one of the film.", "interface_dipole_eV": "How far joining raises the film's levels against the substrate's, from where a common vacuum level puts them."}, "search": ["the learned potential PET-MAD, with D3's dispersion, relaxed 32 placings, and has a work of separation of 1.34 J/m² for this one", "SnSe ends, before relaxing and in one cell of its face, in SnSe, SnSe at 2.8 Å", "RuAs₂ ends, before relaxing and in one cell of its face, in As₂, Ru₂ at 0.4 Å, As₂ at 0.9 Å, As₂ at 2.6 Å"], "other_endings": [], "bonding": "shortest distance across 2.68 Å (Ru–Sn, the film's atom first); contacts within 1.17 times their covalent radii and 0.7 Å of both atoms' shortest: Ru–Sn 5.6 per nm² at 2.68–2.69 Å, As–Se 5.6 per nm² at 2.70–2.72 Å", "structure": {"cell_A": [[4.228, 4.255, 0.0], [-4.228, 4.255, 0.0], [0.0, 0.0, 60.48]], "symbols": "Sn Se Se Sn Sn Se Se Sn Sn Se Se Sn Sn Se Se Sn Sn Se Se Sn Sn Se Se Sn Sn Se Se Sn Sn Se Se Sn As As Ru Ru As As As As Ru Ru As As As As Ru Ru As As As As Ru Ru As As As As Ru Ru As As As As Ru Ru As As As As Ru Ru As As As As Ru Ru As As As As Ru Ru As As", "substrate_atoms": 32, "positions_from_the_learned_potential_A": [[-3.31, 4.09, 7.76], [-1.04, 6.31, 8.01], [-3.16, 4.18, 10.46], [-1.21, 6.19, 10.71], [1.06, 2.13, 13.7], [-1.06, 4.26, 13.94], [1.06, 2.13, 16.4], [-1.06, 4.26, 16.65], [-3.17, 4.26, 19.57], [-1.06, 6.38, 19.81], [-3.17, 4.26, 22.27], [-1.06, 6.38, 22.52], [1.06, 2.52, 25.33], [3.17, 4.36, 25.8], [1.06, 2.24, 28.1], [-1.03, 4.75, 28.49], [0.92, 4.09, 7.76], [-1.04, 2.06, 8.01], [1.07, 4.18, 10.46], [-1.21, 1.94, 10.71], [1.06, 6.38, 13.7], [3.17, 4.26, 13.94], [1.06, 6.38, 16.4], [3.17, 4.26, 16.65], [1.06, 4.26, 19.57], [-1.06, 2.13, 19.81], [1.06, 4.26, 22.27], [-1.06, 2.13, 22.52], [1.08, 6.76, 25.29], [-1.07, 4.37, 25.78], [1.09, 6.47, 28.07], [3.57, 4.35, 28.5], [-0.73, 5.85, 52.7], [0.41, 0.45, 52.72], [2.58, 3.7, 52.11], [-1.73, 3.77, 52.1], [1.57, 5.86, 51.97], [0.42, 2.75, 51.99], [-1.72, 4.86, 50.04], [3.65, 3.71, 50.04], [1.5, 2.7, 49.57], [1.52, 6.95, 49.57], [0.53, 4.82, 49.14], [-0.61, 1.71, 49.14], [-2.7, 3.84, 47.43], [2.65, 2.72, 47.43], [0.52, 1.7, 46.95], [0.52, 5.95, 46.95], [-0.49, 3.81, 46.47], [2.62, 4.94, 46.47], [0.54, 7.1, 44.78], [1.67, 1.73, 44.78], [-0.46, 0.71, 44.3], [-0.47, 4.96, 44.3], [-1.47, 2.82, 43.82], [1.63, 3.95, 43.82], [-0.45, 6.11, 42.13], [0.68, 0.74, 42.13], [2.78, 3.97, 41.65], [-1.45, 3.97, 41.65], [1.77, 6.08, 41.17], [0.65, 2.96, 41.17], [-1.43, 5.12, 39.48], [3.92, 4.0, 39.48], [1.79, 2.98, 39.0], [-2.44, 2.98, 39.0], [0.79, 5.09, 38.52], [-0.34, 1.97, 38.52], [-2.42, 4.13, 36.83], [2.94, 3.01, 36.83], [0.81, 1.99, 36.35], [0.81, 6.24, 36.35], [-0.2, 4.1, 35.87], [2.9, 5.23, 35.87], [0.83, 7.39, 34.18], [1.96, 2.01, 34.18], [-0.16, 1.0, 33.72], [-0.17, 5.26, 33.72], [-1.18, 3.11, 33.25], [1.93, 4.24, 33.25], [-0.21, 6.4, 31.49], [-3.25, 5.22, 31.49], [3.05, 4.3, 31.09], [-1.12, 4.23, 31.1], [2.06, 6.4, 30.72], [0.98, 3.23, 30.72]], "relaxed_positions_A": [[-3.31, 4.09, 7.76], [-1.04, 6.31, 8.01], [-3.16, 4.18, 10.46], [-1.21, 6.19, 10.71], [1.06, 2.13, 13.7], [-1.06, 4.26, 13.94], [1.06, 2.13, 16.4], [-1.06, 4.26, 16.65], [-3.17, 4.26, 19.57], [-1.06, 6.38, 19.81], [-3.17, 4.26, 22.27], [-1.06, 6.38, 22.52], [1.08, 2.62, 25.37], [3.2, 4.38, 25.8], [1.04, 2.29, 28.17], [-1.03, 4.7, 28.54], [0.92, 4.09, 7.76], [-1.04, 2.06, 8.01], [1.07, 4.18, 10.46], [-1.21, 1.94, 10.71], [1.06, 6.38, 13.7], [3.17, 4.26, 13.94], [1.06, 6.38, 16.4], [3.17, 4.26, 16.65], [1.06, 4.26, 19.57], [-1.06, 2.13, 19.81], [1.06, 4.26, 22.27], [-1.06, 2.13, 22.52], [1.19, 6.77, 25.35], [-1.04, 4.39, 25.76], [1.13, 6.47, 28.16], [3.53, 4.38, 28.54], [-0.75, 5.84, 52.79], [0.39, 0.44, 52.81], [2.57, 3.69, 52.2], [-1.75, 3.77, 52.19], [1.55, 5.85, 52.06], [0.41, 2.75, 52.08], [-1.73, 4.85, 50.13], [3.64, 3.71, 50.13], [1.49, 2.7, 49.65], [1.5, 6.94, 49.66], [0.51, 4.82, 49.22], [-0.63, 1.7, 49.23], [-2.72, 3.84, 47.52], [2.63, 2.72, 47.52], [0.5, 1.69, 47.04], [0.5, 5.95, 47.04], [-0.5, 3.8, 46.56], [2.6, 4.94, 46.56], [0.52, 7.1, 44.87], [1.65, 1.72, 44.87], [-0.48, 0.7, 44.39], [-0.48, 4.96, 44.39], [-1.49, 2.81, 43.91], [1.61, 3.94, 43.91], [-0.46, 6.11, 42.22], [0.66, 0.73, 42.22], [2.76, 3.96, 41.74], [-1.47, 3.96, 41.74], [1.75, 6.08, 41.26], [0.63, 2.95, 41.26], [-1.45, 5.12, 39.57], [3.91, 4.0, 39.57], [1.78, 2.97, 39.09], [-2.45, 2.97, 39.09], [0.77, 5.08, 38.61], [-0.36, 1.96, 38.61], [-2.44, 4.13, 36.92], [2.92, 3.0, 36.92], [0.79, 1.98, 36.44], [0.79, 6.24, 36.44], [-0.22, 4.09, 35.96], [2.89, 5.22, 35.96], [0.81, 7.38, 34.26], [1.93, 2.0, 34.27], [-0.19, 0.98, 33.79], [-0.2, 5.25, 33.79], [-1.2, 3.09, 33.32], [1.9, 4.22, 33.32], [-0.24, 6.38, 31.56], [-3.28, 5.19, 31.57], [3.02, 4.27, 31.17], [-1.15, 4.21, 31.18], [2.01, 6.39, 30.72], [0.94, 3.19, 30.72]], "largest_force_eV_per_A": 0.062}, "notes_on_the_results": {"warnings": ["The slab of RuAs₂ carries a field, by which its levels are put 0.26 eV lower at the interface than in its middle. The values are less sure for that.", "Alone, the slab of RuAs₂ has states deep in its gap, as a face that isn't fully reconstructed does. Its bare levels, the dipole and the work may therefore be far from a real surface's."]}, "run_times": ["structure search with the learned potential PET-MAD and D3 (86 atoms): 110 s on 16 vCPUs (AMD EPYC).", "r²SCAN+rVV10 potentials and edges of a bulk crystal in our DFT code, 2 runs (4 to 6 atoms): 6 to 9 s each on 16 vCPUs (AMD EPYC).", "HSE06 band edges of a bulk crystal in our DFT code, 2 runs (4 to 6 atoms): 8 to 9 s each on 16 vCPUs (AMD EPYC).", "r²SCAN+rVV10 relaxation of a slab in our DFT code, 3 runs (32 to 86 atoms): 90 to 468 s each on 16 vCPUs (AMD EPYC).", "r²SCAN+rVV10 single point of a slab in our DFT code, 3 runs (32 to 86 atoms): 20 to 159 s each on 16 vCPUs (AMD EPYC)."]}